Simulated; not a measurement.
{"title": "The binding of Mo–O pairs in CuAl₂", "host": {"structure": "the θ phase", "space_group": "I4/mcm (140)", "sites_in_the_supercell": 96, "its_shortest_side_Å": 12.0}, "method": "Plane-wave PAW DFT in VASP 6.6.1, at 0 K and with no zero-point energy, in one periodic supercell of the ideal crystal. The learned potential PET-MAD proposed starts, and r²SCAN relaxed them. PBEsol and RPBE are single points on those structures, scaled to each one's own volume, and might themselves prefer others. All three share r²SCAN's corrections for a denser k-mesh and for elastic images. Relaxations were at a fixed lattice, at 420 eV on a 2×2×2 shifted mesh. The pairs' began shaken, and any symmetry that they nearly ended with was then made exact. The guests' values are from final single points at 500 eV, on a 4×4×4 shifted mesh, with Gaussian smearing of 0.2 eV extrapolated to none. The denser mesh is 6×6×6 shifted, with r²SCAN's density held, so VASP warns of its stress and forces, which aren't used. The ratios of the host's axes are r²SCAN's in our DFT code, another code. The potential relaxed 36 placings of the pair, and r²SCAN 3 of those: the nearest few, and the potential's lowest. So a lower form, or a bound one further apart, can have been missed. Sites are compared without the correction for images, in the limit where the host is rich in Al, and another composition can favour another site. Alone, Mo was first relaxed without spin, and then given a starting moment in the final point. No lone moment over 0.15 μB lasted, and the pairs ran without spin. A run with spin began with a few cycles of PBEsol+U, which aren't meant to converge, so that its moments started full. No value has a U.", "definitions": "A binding energy is the total energy of the two lone guests' cells, less that of the pair's cell and the perfect one, so it's positive where they attract. It's corrected for each cell's elastic energy with its periodic images, by point dipoles in an anisotropic continuum, from r²SCAN's stresses and stiffness in all three methods. Each guest is on the site that r²SCAN found lowest for it alone, of those listed as tried, and may shift in a pair. Only the lowest place of each sort is given, and another, such as a second kind of void, can lie within 0.03 eV. The host lacks only the atoms that the guests replace. No further vacancy, antisite or third guest takes part, and nothing precipitates, though any of those may lie far lower. Spins are collinear, with no spin–orbit coupling. A relaxation volume is that by which the free crystal would swell, and a moment is that in the atom's own sphere. A guest's neighbours are the host's atoms up to 0.35 Å beyond its nearest. A lone guest's offset of under 0.1 Å from its site may only be left from a shaken start.", "lab_check": "Pairs in compounds haven't been checked against measurements.", "known_errors": "The cell's size is probably the largest error. Going from 108 to 256 atoms moved r²SCAN's binding energy of the closest pair by 0.004 eV (2%) for Al–Al in Cu and 0.005 (10%) for Cu–Cu in Al, but by 0.08 (48%) for Ti–O in Al, whose greatest fell by 0.06 (60%). So one of under about 0.1 eV may be the cell's, even where the methods agree. Relaxing at the coarser settings can leave 0.02 eV, which is 20% of a weak binding of 0.1 eV. In five cases, denser meshes moved r²SCAN's by up to 0.024 eV (at most 14% of a case's largest), and the other two methods', with the shared correction, by up to 0.04 (at most 42%). In two, a higher cutoff with harder datasets moved them by up to 0.008 eV (5%). Those tests moved a lone guest's relaxation volume by up to 1.3 Å³ (20%). A harder search with the same potential, from another seed, found no lower pair in 6 of 6 cases. All these tests were in Al or Cu, but for one of the self-consistent mesh in Mo. Halving the smearing moves a binding energy by 0.005 eV on average (5% of a weak one), and by up to 0.025. No second code has repeated these values.", "host's_volume_per_atom_Å³": {"r²SCAN": 14.35, "PBEsol": 14.46, "RPBE": 15.27}, "lone_guests_in_r²SCAN": {"Mo": {"site": "in place of Al", "other_sites_tried_eV_above_it": {"in place of Cu": 0.22}, "neighbours_Å": "1 Al at 2.54, 4 Cu at 2.75, 4 Al at 2.87", "off_its_site_Å": 0.44, "Bader_charge": -0.53, "moment_μB": 0.0, "relaxation_volume_Å³": -2.0, "principal_elastic_dipoles_eV": [-1.9, -1.3, -1.1]}, "O": {"site": "between the sites", "other_sites_tried_eV_above_it": {"off-centre in a vacancy of Al": 1.06, "between the sites, 2.9 Å from a vacancy of Cu": 0.55}, "neighbours_Å": "4 Al at 1.92", "Bader_charge": -1.82, "relaxation_volume_Å³": 5.4, "principal_elastic_dipoles_eV": [0.9, 5.5, 5.5]}}, "pairs": [{"distance_Å": 2.24, "binding_energy_eV": {"r²SCAN": -0.744, "PBEsol": -0.592, "RPBE": -0.597}, "of_which_the_corrections_eV": {"for_images": -0.011, "to_the_densest_mesh": 0.056}, "r²SCAN": {"shared_neighbours": 0, "change_in_relaxation_volume_Å³": 2.6, "host's_largest_move_Å": 0.22, "Mo": {"neighbours_Å": "2 Cu at 2.60, 1 Al at 2.66, 2 Cu at 2.66, 1 Al at 2.75, 2 Al at 2.85", "off_its_site_Å": 0.31, "Bader_charge": -0.3}, "O": {"neighbours_Å": "2 Al at 1.85, 1 Al at 1.88", "Bader_charge": -1.72}}}, {"distance_Å": 3.68, "binding_energy_eV": {"r²SCAN": 0.259, "PBEsol": 0.192, "RPBE": 0.218}, "of_which_the_corrections_eV": {"for_images": -0.009, "to_the_densest_mesh": 0.043}, "r²SCAN": {"shared_neighbours": 1, "change_in_relaxation_volume_Å³": 0.7, "host's_largest_move_Å": 0.48, "Mo": {"neighbours_Å": "1 Al at 2.52, 1 Al at 2.78, 2 Cu at 2.83, 4 Al at 2.84", "off_its_site_Å": 0.65, "Bader_charge": -0.64}, "O": {"neighbours_Å": "3 Al at 1.91, 1 Al at 1.92", "Bader_charge": -1.82}}}, {"distance_Å": 3.88, "binding_energy_eV": {"r²SCAN": -0.101, "PBEsol": -0.069, "RPBE": -0.077}, "of_which_the_corrections_eV": {"for_images": -0.008, "to_the_densest_mesh": 0.049}, "r²SCAN": {"shared_neighbours": 0, "change_in_relaxation_volume_Å³": -0.3, "host's_largest_move_Å": 0.27, "Mo": {"neighbours_Å": "1 Al at 2.52, 2 Cu at 2.75, 2 Cu at 2.76, 2 Al at 2.84", "off_its_site_Å": 0.44, "Bader_charge": -0.65}, "O": {"neighbours_Å": "1 Al at 1.87, 1 Al at 1.88, 2 Al at 1.94", "Bader_charge": -1.84}}}], "greatest_binding_energy_of_these_eV": {"r²SCAN": 0.259, "PBEsol": 0.192, "RPBE": 0.218}, "the_methods'_agreement": {"the_closest_form": "repels in r²SCAN, PBEsol and RPBE", "each_method's_lowest_form": "attracts in r²SCAN, PBEsol and RPBE", "methods_that_prefer_another_form_than_r²SCAN's_by_over_0.02_eV": "none"}, "pairing_constant": {"about": "The number of pairs over the product of the lone guests' numbers, all three counted per host atom, in a dilute solution at equilibrium. It's summed over the listed forms that bind, each by its number of orientations, and has no vibrational or magnetic entropy, so it's good only to an order of magnitude at best. It's less sure where a lone guest rattles on its site, as F does in Cu, whose 24 orientations could as well count as one. The guests may not move fast enough to reach it.", "log10_at_100_°C": {"r²SCAN": 4.3, "PBEsol": 3.4, "RPBE": 3.7}, "log10_at_400_°C": {"r²SCAN": 2.7, "PBEsol": 2.2, "RPBE": 2.4}}, "atoms_near_r²SCAN's_lowest_pair_Å": "Mo 0.00 0.00 0.00; O 2.46 2.46 1.19; Al 1.28 1.28 2.11; Al 3.58 1.41 0.05; Al 1.41 3.58 0.05; Al 3.56 3.56 2.34; Al -1.78 -1.78 0.01; Cu -0.49 2.53 -1.17; Cu 2.53 -0.49 -1.17; Al -1.45 0.48 2.39; Al 0.49 -1.42 -2.41; Al -1.42 0.49 -2.41; Al 0.48 -1.45 2.39; Cu -0.61 2.56 1.19; Cu 2.56 -0.61 1.19; Al -2.55 1.56 -0.02; Al 1.56 -2.55 -0.02; Al 1.45 1.45 -2.25; Cu 5.57 2.51 1.20; Cu 2.51 5.57 1.20; Al 4.63 0.38 2.44; Al 0.38 4.63 2.44; Al 4.62 4.62 -0.03", "doubts": ["Some of these results are doubtful; see the notes after them."], "notes_on_the_results": {"doubts": ["r²SCAN's binding energy is still -0.10 eV in the farthest form, so further shells, and the guests' periodic images, may matter too."]}, "run_times": ["a reference's energy against its size, by r²SCAN in VASP, 3 runs (4 to 6 atoms): 88 to 1,612 s each on 32 vCPUs (AMD EPYC).", "a reference's energy against its size, by PBEsol in VASP (6 atoms): 805 s on 32 vCPUs (AMD EPYC).", "a reference's energy against its size, by RPBE in VASP (6 atoms): 822 s on 32 vCPUs (AMD EPYC).", "a relaxation by r²SCAN at the quick settings, in VASP, 15 runs (96 to 97 atoms): 474 to 8,169 s each on 32 vCPUs (AMD EPYC, Intel Xeon).", "the strained host, for its stiffness, by r²SCAN in VASP, 6 runs (6 atoms): 891 to 1,284 s each on 32 vCPUs (AMD EPYC).", "tests of the perfect cell for a distortion and a moment, by r²SCAN in VASP (96 atoms): 3,405 s on 32 vCPUs (Intel Xeon).", "a single point by r²SCAN at the final settings, and on a denser mesh with its density held, in VASP, 10 runs (96 to 97 atoms): 1,790 to 12,758 s each on 32 vCPUs (AMD EPYC, Intel Xeon).", "a search with the learned potential PET-MAD, 10 runs: 33 to 283 s each on 8 vCPUs (AMD EPYC, Intel Xeon).", "a single point by PBEsol at the final settings, in VASP, 6 runs (96 to 97 atoms): 481 to 2,542 s each on 32 vCPUs (AMD EPYC, Intel Xeon).", "a single point by RPBE at the final settings, in VASP, 6 runs (96 to 97 atoms): 646 to 2,396 s each on 32 vCPUs (AMD EPYC, Intel Xeon)."]}